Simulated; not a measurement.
{"series": "Ideal strengths of β-Si3N4-type Si3N4", "what_changes": "the load", "about": "These values are gathered from the members' own records, and the series may have further members that aren't given here. A pair of members is compared in the methods that have both. The methods disagree on it if two put it in opposite orders, each by more than any stated margin, and it's otherwise too close to tell if one is within that margin. Signs are counted likewise. A percentage is null where the mean size is within the margin. Agreement between methods doesn't show that they're right.", "quantities": [{"quantity": "the peak stress, in GPa", "methods_and_checks": [{"for": ["tension along [0 0 0 1]", "tension along [1 0 -1 0]", "tension along [1 0 -1 1]", "tension along [2 -1 -1 0]", "tension along [2 -1 -1 3]"], "about": "The ideal strength is the first peak of the true stress against the engineering strain, along a path that keeps the cell's periodicity and the symmetry that the load leaves. It is an upper bound for a crystal with no defects, and real ones usually fail far below it. Each functional followed its own path in VASP 6.6.1 (a patched build), but any value of HSE06's is an estimate from a single point. On the cases calculated so far, the main method missed its check against published measurements, most of them taken from abstracts or at second hand: the limit in tension should be at least the strength of the best whiskers, nanowires and sheets, and was 2.4 times that at the median of 31 axes. But it was over 10% below in 5, mostly fcc metals along [1 1 0], whose measurements are themselves doubtful. Over all, the order was right in 84% of the pairs whose measurements differ by over 30%."}, {"for": ["compression along [0 0 0 1]", "compression along [1 0 -1 0]", "compression along [2 -1 -1 0]", "uniaxial strain normal to (0 0 0 1)", "uniaxial strain normal to (1 0 -1 0)", "uniaxial strain normal to (1 1 -2 0)", "biaxial tension in (0 0 0 1)", "biaxial tension in (1 0 -1 0)", "biaxial tension in (1 1 -2 0)", "hydrostatic tension"], "about": "The ideal strength is the first peak of the true stress against the engineering strain, along a path that keeps the cell's periodicity and the symmetry that the load leaves. It is an upper bound for a crystal with no defects, and real ones usually fail far below it. Each functional followed its own path in VASP 6.6.1 (a patched build), but any value of HSE06's is an estimate from a single point. Values of this sort haven't been checked against measurements."}, {"for": ["shear on (0 0 0 1) along [-1 2 -1 0]", "shear on (0 1 -1 0) along [0 0 0 1]", "shear on (0 1 -1 0) along [2 -1 -1 0]", "shear on (1 0 -1 0) along [-1 2 -1 0]", "shear on (1 1 -2 0) along [0 0 0 1]"], "about": "The ideal strength is the first peak of the true stress against the engineering strain, along a path that keeps the cell's periodicity and the symmetry that the load leaves. It is an upper bound for a crystal with no defects, and real ones usually fail far below it. Each functional followed its own path in VASP 6.6.1 (a patched build), but any value of HSE06's is an estimate from a single point. On the cases calculated so far, the main method missed its check against published measurements, most of them taken from abstracts or at second hand: a crystal's lowest limit in shear differed from the stress at an indenter's first pop-in by 38% (1.9 GPa) at the median of 22 crystals, and was the higher in 12, and the order was right in 83% of the pairs whose measurements differ by over 30%."}], "members": [{"member": "tension along [0 0 0 1]", "r2SCAN": 58.8, "PBEsol": 52.2, "RPBE": 50.7, "HSE06": 59.8}, {"member": "tension along [1 0 -1 0]", "r2SCAN": 62.8, "PBEsol": 59.9, "RPBE": 53.7, "HSE06": 64.5}, {"member": "tension along [1 0 -1 1]", "r2SCAN": 64.3, "PBEsol": 61.6, "RPBE": 55.0, "HSE06": 66.3}, {"member": "tension along [2 -1 -1 0]", "r2SCAN": 59.9, "PBEsol": 54.4, "RPBE": 51.9, "HSE06": 61.6}, {"member": "tension along [2 -1 -1 3]", "r2SCAN": 49.0, "PBEsol": 39.5, "RPBE": 42.7, "HSE06": 48.6}, {"member": "compression along [0 0 0 1]", "note": "In r²SCAN the path becomes unstable at about 11.5% strain and 83.1 GPa, which is 31% of its highest stress, by a long elastic wave that runs along about (0, 0, 1) in x, y and z and moves the atoms along (-1, 0, 0). Beyond that the crystal would leave this path. It may fail there, or turn into a less symmetric form that carries more, which wasn't followed.", "r2SCAN": 269.4, "PBEsol": 221.2, "RPBE": 228.6, "HSE06": 267.9}, {"member": "compression along [1 0 -1 0]", "r2SCAN": 31.5, "PBEsol": 25.4, "RPBE": 28.5, "HSE06": 30.5}, {"member": "compression along [2 -1 -1 0]", "note": "In r²SCAN the structure changes abruptly, or the stress dips, just past 14.2% strain and 38.1 GPa, so its highest stress may be another form's. In RPBE the structure changes abruptly, or the stress dips, just past 14.0% strain and 33.5 GPa, so its highest stress may be another form's. The functionals peak at very different strains, so they may not fail in the same way.", "r2SCAN": 54.8, "PBEsol": 29.1, "RPBE": 49.5, "HSE06": 52.8}, {"member": "shear on (0 0 0 1) along [-1 2 -1 0]", "r2SCAN": 30.7, "PBEsol": 23.7, "RPBE": 26.0, "HSE06": 30.1}, {"member": "shear on (0 1 -1 0) along [0 0 0 1]", "r2SCAN": 21.7, "PBEsol": 17.8, "RPBE": 19.0, "HSE06": 21.2}, {"member": "shear on (0 1 -1 0) along [2 -1 -1 0]", "r2SCAN": 21.6, "PBEsol": 17.4, "RPBE": 19.0, "HSE06": 21.0}, {"member": "shear on (1 0 -1 0) along [-1 2 -1 0]", "r2SCAN": 29.0, "PBEsol": 23.7, "RPBE": 25.4, "HSE06": 28.1}, {"member": "shear on (1 1 -2 0) along [0 0 0 1]", "r2SCAN": 23.8, "PBEsol": 19.5, "RPBE": 21.1, "HSE06": 23.2}, {"member": "uniaxial strain normal to (0 0 0 1)", "r2SCAN": 63.2, "PBEsol": 58.8, "RPBE": 54.1, "HSE06": 65.6}, {"member": "uniaxial strain normal to (1 0 -1 0)", "r2SCAN": 57.1, "PBEsol": 54.1, "RPBE": 49.3, "HSE06": 58.7}, {"member": "uniaxial strain normal to (1 1 -2 0)", "r2SCAN": 58.1, "PBEsol": 55.1, "RPBE": 49.9, "HSE06": 59.8}, {"member": "biaxial tension in (0 0 0 1)", "r2SCAN": 45.4, "PBEsol": 43.1, "RPBE": 38.6, "HSE06": 46.6}, {"member": "biaxial tension in (1 0 -1 0)", "r2SCAN": 44.4, "PBEsol": 37.7, "RPBE": 38.1, "HSE06": 44.4}, {"member": "biaxial tension in (1 1 -2 0)", "note": "In r²SCAN the path becomes unstable at very roughly 16.3% strain and 49.8 GPa, which is 93% of its highest stress, by a long elastic wave that runs along about (1, 0, 0) in x, y and z and moves the atoms along (0, -1, -0.1). The tests place it only between 49.5 and 51.7 GPa. Beyond that the crystal would leave this path. It may fail there, or turn into a less symmetric form that carries more, which wasn't followed.", "r2SCAN": 53.4, "PBEsol": 45.8, "RPBE": 46.0, "HSE06": 54.4}, {"member": "hydrostatic tension", "r2SCAN": 43.9, "PBEsol": 41.4, "RPBE": 37.8, "HSE06": 45.2}], "agreement": {"margin": 0.2, "all methods": {"on_each_member's_sign": {"agree": 20, "disagree": 0}, "on_each_pair's_order": {"agree": 175, "disagree": 12, "too_close_to_tell": 3}}, "PBEsol against r2SCAN": {"on_each_member's_sign": {"agree": 20, "disagree": 0}, "on_each_pair's_order": {"agree": 176, "disagree": 12, "too_close_to_tell": 2}, "mean_difference": -8.07, "mean_absolute_difference_as_percent_of_the_mean_size": 14.1, "mean_absolute_difference_in_changes_between_members_as_percent_of_their_mean_size": 21.3}, "RPBE against r2SCAN": {"on_each_member's_sign": {"agree": 20, "disagree": 0}, "on_each_pair's_order": {"agree": 188, "disagree": 0, "too_close_to_tell": 2}, "mean_difference": -7.89, "mean_absolute_difference_as_percent_of_the_mean_size": 13.8, "mean_absolute_difference_in_changes_between_members_as_percent_of_their_mean_size": 15.6}, "HSE06 against r2SCAN": {"on_each_member's_sign": {"agree": 20, "disagree": 0}, "on_each_pair's_order": {"agree": 186, "disagree": 2, "too_close_to_tell": 2}, "mean_difference": 0.375, "mean_absolute_difference_as_percent_of_the_mean_size": 2.1, "mean_absolute_difference_in_changes_between_members_as_percent_of_their_mean_size": 4.0}}}, {"quantity": "the strain at the peak, in per cent", "methods_and_checks": [{"for": ["tension along [0 0 0 1]", "tension along [1 0 -1 0]", "tension along [1 0 -1 1]", "tension along [2 -1 -1 0]", "tension along [2 -1 -1 3]"], "about": "The ideal strength is the first peak of the true stress against the engineering strain, along a path that keeps the cell's periodicity and the symmetry that the load leaves. It is an upper bound for a crystal with no defects, and real ones usually fail far below it. Each functional followed its own path in VASP 6.6.1 (a patched build), but any value of HSE06's is an estimate from a single point. On the cases calculated so far, the main method missed its check against published measurements, most of them taken from abstracts or at second hand: the limit in tension should be at least the strength of the best whiskers, nanowires and sheets, and was 2.4 times that at the median of 31 axes. But it was over 10% below in 5, mostly fcc metals along [1 1 0], whose measurements are themselves doubtful. Over all, the order was right in 84% of the pairs whose measurements differ by over 30%."}, {"for": ["compression along [0 0 0 1]", "compression along [1 0 -1 0]", "compression along [2 -1 -1 0]", "uniaxial strain normal to (0 0 0 1)", "uniaxial strain normal to (1 0 -1 0)", "uniaxial strain normal to (1 1 -2 0)", "biaxial tension in (0 0 0 1)", "biaxial tension in (1 0 -1 0)", "biaxial tension in (1 1 -2 0)", "hydrostatic tension"], "about": "The ideal strength is the first peak of the true stress against the engineering strain, along a path that keeps the cell's periodicity and the symmetry that the load leaves. It is an upper bound for a crystal with no defects, and real ones usually fail far below it. Each functional followed its own path in VASP 6.6.1 (a patched build), but any value of HSE06's is an estimate from a single point. Values of this sort haven't been checked against measurements."}, {"for": ["shear on (0 0 0 1) along [-1 2 -1 0]", "shear on (0 1 -1 0) along [0 0 0 1]", "shear on (0 1 -1 0) along [2 -1 -1 0]", "shear on (1 0 -1 0) along [-1 2 -1 0]", "shear on (1 1 -2 0) along [0 0 0 1]"], "about": "The ideal strength is the first peak of the true stress against the engineering strain, along a path that keeps the cell's periodicity and the symmetry that the load leaves. It is an upper bound for a crystal with no defects, and real ones usually fail far below it. Each functional followed its own path in VASP 6.6.1 (a patched build), but any value of HSE06's is an estimate from a single point. On the cases calculated so far, the main method missed its check against published measurements, most of them taken from abstracts or at second hand: a crystal's lowest limit in shear differed from the stress at an indenter's first pop-in by 38% (1.9 GPa) at the median of 22 crystals, and was the higher in 12, and the order was right in 83% of the pairs whose measurements differ by over 30%."}], "members": [{"member": "tension along [0 0 0 1]", "r2SCAN": 22.5, "PBEsol": 22.5, "RPBE": 22.5}, {"member": "tension along [1 0 -1 0]", "r2SCAN": 21.6, "PBEsol": 22.5, "RPBE": 21.2}, {"member": "tension along [1 0 -1 1]", "r2SCAN": 24.0, "PBEsol": 25.0, "RPBE": 22.5}, {"member": "tension along [2 -1 -1 0]", "r2SCAN": 21.6, "PBEsol": 20.3, "RPBE": 21.4}, {"member": "tension along [2 -1 -1 3]", "r2SCAN": 19.2, "PBEsol": 17.5, "RPBE": 19.4}, {"member": "compression along [0 0 0 1]", "note": "In r²SCAN the path becomes unstable at about 11.5% strain and 83.1 GPa, which is 31% of its highest stress, by a long elastic wave that runs along about (0, 0, 1) in x, y and z and moves the atoms along (-1, 0, 0). Beyond that the crystal would leave this path. It may fail there, or turn into a less symmetric form that carries more, which wasn't followed.", "r2SCAN": 25.5, "PBEsol": 24.0, "RPBE": 25.0}, {"member": "compression along [1 0 -1 0]", "r2SCAN": 12.0, "PBEsol": 11.0, "RPBE": 12.0}, {"member": "compression along [2 -1 -1 0]", "note": "In r²SCAN the structure changes abruptly, or the stress dips, just past 14.2% strain and 38.1 GPa, so its highest stress may be another form's. In RPBE the structure changes abruptly, or the stress dips, just past 14.0% strain and 33.5 GPa, so its highest stress may be another form's. The functionals peak at very different strains, so they may not fail in the same way.", "r2SCAN": 25.5, "PBEsol": 12.0, "RPBE": 26.0}, {"member": "shear on (0 0 0 1) along [-1 2 -1 0]", "r2SCAN": 28.9, "PBEsol": 26.7, "RPBE": 28.0}, {"member": "shear on (0 1 -1 0) along [0 0 0 1]", "r2SCAN": 23.8, "PBEsol": 22.8, "RPBE": 23.5}, {"member": "shear on (0 1 -1 0) along [2 -1 -1 0]", "r2SCAN": 20.1, "PBEsol": 17.5, "RPBE": 19.2}, {"member": "shear on (1 0 -1 0) along [-1 2 -1 0]", "r2SCAN": 26.7, "PBEsol": 24.5, "RPBE": 25.8}, {"member": "shear on (1 1 -2 0) along [0 0 0 1]", "r2SCAN": 28.0, "PBEsol": 26.2, "RPBE": 27.1}, {"member": "uniaxial strain normal to (0 0 0 1)", "r2SCAN": 27.0, "PBEsol": 27.0, "RPBE": 27.0}, {"member": "uniaxial strain normal to (1 0 -1 0)", "r2SCAN": 19.5, "PBEsol": 20.0, "RPBE": 18.4}, {"member": "uniaxial strain normal to (1 1 -2 0)", "r2SCAN": 20.0, "PBEsol": 21.0, "RPBE": 19.3}, {"member": "biaxial tension in (0 0 0 1)", "r2SCAN": 12.8, "PBEsol": 13.1, "RPBE": 12.0}, {"member": "biaxial tension in (1 0 -1 0)", "r2SCAN": 13.5, "PBEsol": 11.8, "RPBE": 13.0}, {"member": "biaxial tension in (1 1 -2 0)", "note": "In r²SCAN the path becomes unstable at very roughly 16.3% strain and 49.8 GPa, which is 93% of its highest stress, by a long elastic wave that runs along about (1, 0, 0) in x, y and z and moves the atoms along (0, -1, -0.1). The tests place it only between 49.5 and 51.7 GPa. Beyond that the crystal would leave this path. It may fail there, or turn into a less symmetric form that carries more, which wasn't followed.", "r2SCAN": 20.5, "PBEsol": 16.2, "RPBE": 20.0}, {"member": "hydrostatic tension", "r2SCAN": 13.0, "PBEsol": 13.0, "RPBE": 12.5}], "agreement": {"margin": 2.0, "all methods": {"on_each_member's_sign": {"agree": 20, "disagree": 0}, "on_each_pair's_order": {"agree": 116, "disagree": 10, "too_close_to_tell": 64}}, "PBEsol against r2SCAN": {"on_each_member's_sign": {"agree": 20, "disagree": 0}, "on_each_pair's_order": {"agree": 122, "disagree": 8, "too_close_to_tell": 60}, "mean_difference": -1.56, "mean_absolute_difference_as_percent_of_the_mean_size": 9.0, "mean_absolute_difference_in_changes_between_members_as_percent_of_their_mean_size": 45.7}, "RPBE against r2SCAN": {"on_each_member's_sign": {"agree": 20, "disagree": 0}, "on_each_pair's_order": {"agree": 141, "disagree": 0, "too_close_to_tell": 49}, "mean_difference": -0.495, "mean_absolute_difference_as_percent_of_the_mean_size": 2.7, "mean_absolute_difference_in_changes_between_members_as_percent_of_their_mean_size": 9.4}}}]}